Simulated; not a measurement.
{"material": "Im-3m Ta(111) on Fm-3m HfO₂(111)", "family": "metals on semiconductors and insulators", "design": {"substrate": "HfO2 Fm-3m", "film": "Ta", "fit": 1}, "method": "One abrupt interface between two stoichiometric slabs in vacuum, at 0 K, with the film strained to the substrate. Indices are on the axes of each space group's standard setting. Each crystal was relaxed beforehand in r²SCAN+rVV10 in VASP. The learned potential PET-MAD ranked its faces and endings, and with D3 chose the arrangement, and but for magnetic metals and some other magnets set the film's thinning and inner displacements and each slab's far face, which DFT holds as they are. r²SCAN+rVV10 in our DFT code (PAW, 480 eV, dipole correction) relaxed up to 6 Å on each side of the interface, and the same atoms of each slab alone, for up to three pairs of endings. The values are those of the pair with the highest work of separation less the cost of its two cuts, which is the potential's less what the bare slabs gain in DFT. Band edges are those of the unstrained bulk crystals in HSE06, plus any spin–orbit shift from r²SCAN in VASP, lined up by the atoms' potentials in each slab's middle, and followed to the interface along any field there.", "check_against_measurements": {"summary": "The barriers were compared with published measurements on 249 pairs, whatever face was measured and with a pair's two barriers related by its measured gap, and were 0.45 eV off for electrons and 0.53 for holes (root mean square), with the largest misses on wide gaps. Their differences between two substrates under one metal beat predicting none, though for electrons only narrowly without the gaps of over 5 eV, but those between two metals on one substrate didn't: they were 0.44 eV off against 0.38, though 70% of those measured at 0.2 eV or more had the right sign. The works were compared with those of 62 pairs, mostly from liquid drops on ceramics or glass and then raised by 28% (the median by which the solid metals' calculated surface energies exceed their liquids' measured surface tensions), and were 0.76 J/m² too high on average, most of all on nitrides, SiC and diamond, and their differences were worse than predicting none (1.04 against 0.54 J/m²). The dipole is unchecked. Where two metals' barriers were calculated to differ by 0.65 eV or more, the measured difference was typically a third of that, so a ranking of metals is the calculation's, and may not hold in real contacts. The 25 electron barriers that were calculated at 0.6 eV or less, with 1.5 eV or more for holes, were 0.5 eV too low on average. About a fifth of the library was added after this comparison: most of its magnets, ordered alloys and semimetals, every crystal of over 24 atoms, and those with Pr, Nd or a noble gas. Eleven electron barriers with those metals, seven of them Cr's, were then 0.77 eV off, or 0.43 without Cr on BN, which was 2.2 eV too low. Three more were stopped unfinished.", "properties": {"electron barrier": {"bar": "missed, with an error in a change of substrate of 0.63 eV, against a bar of 0.40 and 1.31 for predicting no change", "least_change_taken_as_resolved": "0.65 eV"}, "hole barrier": {"bar": "missed, with an error in a change of substrate of 0.80 eV, against a bar of 0.40 and 1.71 for predicting no change", "least_change_taken_as_resolved": "0.8 eV"}}, "failed": {"a barrier's change between two metals on one substrate": "an error of 0.44 eV, against a bar of 0.40 and 0.38 for predicting no change", "work of separation": "an error in a change of 1.04 J/m², against a bar of 0.45 and 0.54 for predicting no change"}}, "known_limit": "Against measurements of liquid metals on crystals with a gap, this method's works of separation did worse than predicting no change. They are those of ideal, clean faces, and can be many times the measured ones, above all on diamond, SiC and nitrides. Our DFT code often warns that a k-mesh, which is shifted off Γ, lacks the crystal's symmetry. For 107 bulk crystals with that warning, the HSE06 gaps were within 0.1 eV of VASP's. Its effect on the slabs is untested.", "warnings": ["Nothing tests how far the two crystals would react in time, or whether this interface could be grown. Other faces, endings or oxygen contents can give very different values."], "substrate": {"formula": "HfO2", "space_group": "Fm-3m", "lattice_lengths_A": [5.038, 5.038, 5.038], "face": "(111)", "cells_in_the_ending": 1, "outer_planes_before_relaxing": "O, Hf at 0.7 Å, O at 1.5 Å, O at 2.9 Å", "on_the_relaxed_bare_face": "each element's outermost atom lies at a depth of 0.0 Å for O and 0.8 Å for Hf", "hse06_gap_eV": 5.43, "r2scan_rvv10_gap_without_spin_orbit_coupling_eV": 4.29, "spin_orbit_coupling_included": true, "bare_ionisation_energy_eV": 7.87, "bare_electron_affinity_eV": 2.43}, "film": {"formula": "Ta", "space_group": "Im-3m", "lattice_lengths_A": [3.294, 3.294, 3.294], "face": "(111)", "cells_in_the_ending": 1, "outer_planes_before_relaxing": "Ta, Ta at 1.0 Å, Ta at 1.9 Å, Ta at 2.9 Å", "note": "The lattice lengths are the unstrained crystal's, and the bare levels the strained film's.", "bare_work_function_eV": 4.02}, "fit": "4 cells of Ta(111) on 7 of HfO₂(111), with [1-10] along [2-31], in 76.9 Å² and 199 atoms; the film is strained by +1.2% and +1.2% in the plane and −1.1% along its normal", "values": {"electron_barrier_eV": 1.78, "hole_barrier_eV": 3.65, "work_of_separation_J_per_m2": 2.06, "shortest_distance_across_A": 1.98, "interface_dipole_eV": -0.19}, "standard_errors": {}, "definitions": {"electron_barrier_eV": "The substrate's conduction edge less the Fermi level.", "hole_barrier_eV": "The Fermi level less the substrate's valence edge.", "work_of_separation_J_per_m2": "The energy to part the interface into two relaxed slabs, with the film still strained.", "shortest_distance_across_A": "The shortest distance between an atom of the substrate and one of the film.", "interface_dipole_eV": "How far joining raises the film's levels against the substrate's, from where a common vacuum level puts them."}, "search": ["the learned potential PET-MAD, with D3's dispersion, relaxed 32 placings, and has a work of separation of 2.31 J/m² for this one", "HfO₂ ends, before relaxing and in one cell of its face, in O, Hf at 0.7 Å, O at 1.5 Å, O at 2.9 Å"], "other_endings": [], "bonding": "shortest distance across 1.98 Å (Ta–O, the film's atom first); contacts within 1.17 times their covalent radii and 0.7 Å of both atoms' shortest: Ta–O 13.0 per nm² at 1.98–2.20 Å, Ta–Hf 1.3 per nm² at 3.59 Å", "structure": {"cell_A": [[-1.781, 9.255, 0.0], [-7.125, -6.17, 0.0], [0.0, 0.0, 44.8]], "symbols": "O Hf O O Hf O O Hf O O Hf O O Hf O O Hf O O Hf O O Hf O O Hf O O Hf O O Hf O O Hf O O Hf O O Hf O O Hf O O Hf O O Hf O O Hf O O Hf O O Hf O O Hf O O Hf O O Hf O O Hf O O Hf O O Hf O O Hf O O Hf O O Hf O O Hf O O Hf O O Hf O O Hf O O Hf O O Hf O O Hf O O Hf O O Hf O O Hf O O Hf O O Hf O O Hf O O Hf O O Hf O O Hf O O Hf O O Hf O O Hf O O Hf O Ta Ta Ta Ta Ta Ta Ta Ta Ta Ta Ta Ta Ta Ta Ta Ta Ta Ta Ta Ta Ta Ta Ta Ta Ta Ta Ta Ta Ta Ta Ta Ta Ta Ta Ta Ta Ta Ta Ta Ta Ta Ta Ta Ta Ta Ta Ta Ta Ta Ta Ta Ta", "substrate_atoms": 147, "positions_from_the_learned_potential_A": [[-5.34, -1.03, 6.51], [-5.35, -3.09, 7.31], [-3.56, -2.06, 8.05], [-5.34, -3.09, 9.45], [-3.57, -2.06, 10.19], [-5.34, -1.03, 10.92], [-3.56, -2.06, 12.38], [-5.34, -1.03, 13.11], [-5.34, -3.09, 13.84], [-5.34, -1.03, 15.29], [-5.34, -3.09, 16.02], [-3.56, -2.06, 16.75], [-5.34, -3.09, 18.2], [-3.56, -2.06, 18.93], [-5.34, -1.03, 19.66], [-3.62, -2.01, 21.11], [-5.34, -1.04, 21.81], [-5.2, -3.15, 22.64], [-5.25, -1.06, 24.11], [-5.37, -3.09, 24.66], [-4.13, -2.47, 26.25], [-7.12, 2.06, 6.51], [-7.13, -0.01, 7.31], [-5.34, 1.03, 8.05], [-7.12, -0.0, 9.45], [-5.35, 1.03, 10.19], [-7.12, 2.06, 10.92], [-5.34, 1.03, 12.38], [-7.12, 2.06, 13.11], [-7.12, 0.0, 13.84], [-7.12, 2.06, 15.29], [-7.12, 0.0, 16.02], [-5.34, 1.03, 16.75], [-7.12, 0.0, 18.2], [-5.34, 1.03, 18.93], [-7.12, 2.06, 19.66], [-5.34, 1.03, 21.23], [-7.14, 2.06, 21.81], [-7.17, -0.11, 22.66], [-7.2, 1.99, 24.11], [-7.07, -0.11, 24.8], [-5.34, 1.03, 25.48], [-3.56, 2.06, 6.51], [-3.57, -0.01, 7.31], [-1.78, 1.03, 8.05], [-3.56, -0.0, 9.45], [-1.79, 1.03, 10.19], [-3.56, 2.06, 10.92], [-1.78, 1.03, 12.38], [-3.56, 2.06, 13.11], [-3.56, 0.0, 13.84], [-3.56, 2.06, 15.29], [-3.56, 0.0, 16.02], [-1.78, 1.03, 16.75], [-3.56, 0.0, 18.2], [-1.78, 1.03, 18.93], [-3.56, 2.06, 19.66], [-1.77, 1.11, 21.16], [-3.56, 2.07, 21.81], [-3.45, 0.01, 22.65], [-3.59, 2.15, 24.11], [-3.5, 0.11, 24.79], [-1.7, 1.02, 25.52], [-5.34, 5.14, 6.51], [-5.35, 3.08, 7.31], [-3.56, 4.11, 8.05], [-5.34, 3.08, 9.45], [-3.57, 4.11, 10.19], [-5.34, 5.14, 10.92], [-3.56, 4.11, 12.38], [-5.34, 5.14, 13.11], [-5.34, 3.09, 13.84], [-5.34, 5.14, 15.29], [-5.34, 3.09, 16.02], [-3.56, 4.11, 16.75], [-5.34, 3.09, 18.2], [-3.56, 4.11, 18.93], [-5.34, 5.14, 19.66], [-3.57, 4.04, 21.11], [-5.27, 5.15, 21.78], [-5.41, 3.18, 22.65], [-5.02, 5.16, 24.39], [-5.47, 3.09, 24.79], [-2.92, 3.81, 26.26], [-7.12, -4.11, 6.51], [-1.78, 9.25, 7.31], [-7.12, 4.11, 8.05], [-1.78, 9.25, 9.45], [-7.13, 4.11, 10.19], [-7.12, -4.12, 10.92], [-7.12, 4.11, 12.38], [-7.12, -4.11, 13.11], [-0.0, 0.0, 13.84], [-7.12, -4.11, 15.29], [-0.0, 0.0, 16.02], [-7.12, 4.11, 16.75], [-0.0, 0.0, 18.2], [-7.12, 4.11, 18.93], [-7.12, -4.11, 19.66], [-7.2, 4.08, 21.16], [-7.13, -4.11, 21.76], [-0.13, -0.1, 22.64], [-7.12, -4.12, 23.96], [-7.11, -6.14, 24.66], [-7.15, 4.19, 25.52], [-1.78, 5.14, 6.51], [-1.78, 3.08, 7.31], [-7.12, -2.06, 8.05], [-1.78, 3.08, 9.45], [-7.13, -2.06, 10.19], [-1.78, 5.14, 10.92], [-7.12, -2.06, 12.38], [-1.78, 5.14, 13.11], [-1.78, 3.09, 13.84], [-1.78, 5.14, 15.29], [-1.78, 3.09, 16.02], [-7.12, -2.06, 16.75], [-1.78, 3.09, 18.2], [-7.12, -2.06, 18.93], [-1.78, 5.14, 19.66], [-7.06, -2.1, 21.16], [-1.82, 5.21, 21.78], [-1.79, 3.24, 22.64], [-1.95, 5.42, 24.39], [-1.76, 3.06, 24.66], [-7.17, -2.12, 25.52], [-1.78, -1.03, 6.51], [-3.57, 6.16, 7.31], [-1.78, 7.2, 8.05], [-3.56, 6.17, 9.45], [-1.79, 7.2, 10.19], [-1.78, -1.03, 10.92], [-1.78, 7.2, 12.38], [-1.78, -1.03, 13.11], [-3.56, 6.17, 13.84], [-1.78, -1.03, 15.29], [-3.56, 6.17, 16.02], [-1.78, 7.2, 16.75], [-3.56, 6.17, 18.2], [-1.78, 7.2, 18.93], [-1.78, -1.03, 19.66], [-1.71, 7.23, 21.11], [-1.82, -1.09, 21.78], [-3.56, 6.17, 22.34], [-1.94, -1.31, 24.39], [-3.56, 6.18, 25.5], [-1.85, 7.89, 26.25], [-4.44, -3.61, 38.29], [-3.55, 6.16, 37.55], [-3.55, -1.04, 36.83], [-5.33, 1.02, 35.72], [-3.56, 6.16, 34.83], [-3.56, -1.03, 33.88], [-4.45, -3.6, 32.93], [-3.56, 6.16, 31.94], [-3.59, -1.06, 31.02], [-4.43, -3.64, 30.08], [-3.56, 6.16, 29.03], [-3.68, -1.26, 27.96], [-6.36, 5.06, 27.37], [-5.33, 1.02, 38.29], [-2.66, 1.53, 37.55], [-4.44, 3.59, 36.83], [-4.44, -3.6, 35.72], [-2.66, 1.54, 34.83], [-4.45, 3.59, 33.88], [-5.34, 1.02, 32.93], [-2.68, 1.52, 32.02], [-4.41, 3.58, 31.02], [-5.34, 1.02, 30.17], [-2.75, 1.53, 29.21], [-4.19, 3.6, 27.96], [-5.34, 1.02, 27.51], [-0.88, -0.52, 38.29], [-7.11, 3.07, 37.55], [-7.11, -4.12, 36.83], [-1.77, 4.11, 35.72], [-7.12, 3.08, 34.83], [-7.12, -4.12, 33.88], [-0.89, -0.52, 32.93], [-7.1, 3.08, 32.02], [-7.12, -4.12, 31.13], [-0.93, -0.52, 30.08], [-7.08, 3.01, 29.2], [-7.12, -4.12, 28.53], [-1.34, -0.11, 27.37], [-1.77, 4.11, 38.29], [-6.22, -1.55, 37.55], [-8.0, 0.51, 36.83], [-0.88, -0.52, 35.72], [-6.23, -1.55, 34.83], [-8.01, 0.51, 33.88], [-1.78, 4.11, 32.93], [-6.24, -1.53, 32.02], [-8.02, 0.55, 31.01], [-1.76, 4.14, 30.08], [-6.2, -1.48, 29.21], [-8.15, 0.72, 27.96], [-1.2, 4.29, 27.37]], "relaxed_positions_A": [[-5.34, -1.03, 6.51], [-5.35, -3.09, 7.31], [-3.56, -2.06, 8.05], [-5.34, -3.09, 9.45], [-3.57, -2.06, 10.19], [-5.34, -1.03, 10.92], [-3.56, -2.06, 12.38], [-5.34, -1.03, 13.11], [-5.34, -3.09, 13.84], [-5.34, -1.03, 15.29], [-5.34, -3.09, 16.02], [-3.56, -2.06, 16.75], [-5.34, -3.09, 18.2], [-3.56, -2.06, 18.93], [-5.34, -1.03, 19.66], [-3.68, -2.04, 21.08], [-5.32, -1.03, 21.8], [-5.18, -3.14, 22.76], [-5.41, -0.98, 24.04], [-5.7, -2.84, 24.77], [-3.97, -2.49, 25.94], [-7.12, 2.06, 6.51], [-7.13, -0.01, 7.31], [-5.34, 1.03, 8.05], [-7.12, -0.0, 9.45], [-5.35, 1.03, 10.19], [-7.12, 2.06, 10.92], [-5.34, 1.03, 12.38], [-7.12, 2.06, 13.11], [-7.12, 0.0, 13.84], [-7.12, 2.06, 15.29], [-7.12, 0.0, 16.02], [-5.34, 1.03, 16.75], [-7.12, 0.0, 18.2], [-5.34, 1.03, 18.93], [-7.12, 2.06, 19.66], [-5.34, 1.03, 21.11], [-7.14, 2.04, 21.8], [-7.11, -0.02, 22.54], [-7.04, 2.09, 24.04], [-7.2, 0.09, 24.7], [-5.34, 1.03, 25.39], [-3.56, 2.06, 6.51], [-3.57, -0.01, 7.31], [-1.78, 1.03, 8.05], [-3.56, -0.0, 9.45], [-1.79, 1.03, 10.19], [-3.56, 2.06, 10.92], [-1.78, 1.03, 12.38], [-3.56, 2.06, 13.11], [-3.56, 0.0, 13.84], [-3.56, 2.06, 15.29], [-3.56, 0.0, 16.02], [-1.78, 1.03, 16.75], [-3.56, 0.0, 18.2], [-1.78, 1.03, 18.93], [-3.56, 2.06, 19.66], [-1.74, 1.12, 21.16], [-3.57, 2.08, 21.79], [-3.55, 0.02, 22.53], [-3.57, 1.97, 24.03], [-3.61, -0.1, 24.69], [-1.7, 0.61, 25.12], [-5.34, 5.14, 6.51], [-5.35, 3.08, 7.31], [-3.56, 4.11, 8.05], [-5.34, 3.08, 9.45], [-3.57, 4.11, 10.19], [-5.34, 5.14, 10.92], [-3.56, 4.11, 12.38], [-5.34, 5.14, 13.11], [-5.34, 3.09, 13.84], [-5.34, 5.14, 15.29], [-5.34, 3.09, 16.02], [-3.56, 4.11, 16.75], [-5.34, 3.09, 18.2], [-3.56, 4.11, 18.93], [-5.34, 5.14, 19.66], [-3.52, 4.0, 21.08], [-5.26, 5.13, 21.91], [-5.37, 3.08, 22.53], [-4.56, 4.92, 23.99], [-5.22, 3.1, 24.7], [-2.99, 3.97, 25.93], [-7.12, -4.11, 6.51], [-1.78, 9.25, 7.31], [-7.12, 4.11, 8.05], [-1.78, 9.25, 9.45], [-7.13, 4.11, 10.19], [-7.12, -4.12, 10.92], [-7.12, 4.11, 12.38], [-7.12, -4.11, 13.11], [0.0, 0.0, 13.84], [-7.12, -4.11, 15.29], [0.0, 0.0, 16.02], [-7.12, 4.11, 16.75], [0.0, 0.0, 18.2], [-7.12, 4.11, 18.93], [-7.12, -4.11, 19.66], [-7.23, 4.1, 21.16], [-7.13, -4.11, 21.8], [-0.13, -0.11, 22.77], [-7.12, -4.12, 23.98], [-6.74, -5.99, 24.77], [-6.81, 4.4, 25.12], [-1.78, 5.14, 6.51], [-1.78, 3.08, 7.31], [-7.12, -2.06, 8.05], [-1.78, 3.08, 9.45], [-7.13, -2.06, 10.19], [-1.78, 5.14, 10.92], [-7.12, -2.06, 12.38], [-1.78, 5.14, 13.11], [-1.78, 3.09, 13.84], [-1.78, 5.14, 15.29], [-1.78, 3.09, 16.02], [-7.12, -2.06, 16.75], [-1.78, 3.09, 18.2], [-7.12, -2.06, 18.93], [-1.78, 5.14, 19.66], [-7.06, -2.14, 21.16], [-1.81, 5.22, 21.91], [-1.81, 3.25, 22.76], [-1.98, 5.93, 23.99], [-1.81, 2.66, 24.77], [-7.53, -1.93, 25.12], [-1.78, -1.03, 6.51], [-3.57, 6.16, 7.31], [-1.78, 7.2, 8.05], [-3.56, 6.17, 9.45], [-1.79, 7.2, 10.19], [-1.78, -1.03, 10.92], [-1.78, 7.2, 12.38], [-1.78, -1.03, 13.11], [-3.56, 6.17, 13.84], [-1.78, -1.03, 15.29], [-3.56, 6.17, 16.02], [-1.78, 7.2, 16.75], [-3.56, 6.17, 18.2], [-1.78, 7.2, 18.93], [-1.78, -1.03, 19.66], [-1.7, 7.29, 21.08], [-1.83, -1.09, 21.91], [-3.56, 6.17, 21.98], [-2.37, -1.6, 23.99], [-3.57, 6.17, 25.3], [-1.95, 7.76, 25.93], [-4.44, -3.55, 38.0], [-3.55, 6.21, 37.27], [-3.55, -0.98, 36.55], [-5.34, 1.08, 35.44], [-3.56, 6.22, 34.55], [-3.56, -0.98, 33.6], [-4.45, -3.55, 32.65], [-3.57, 6.19, 31.73], [-3.59, -1.08, 30.78], [-4.45, -3.66, 29.85], [-3.57, 6.18, 28.89], [-3.67, -1.32, 27.77], [-6.31, 5.05, 27.08], [-5.33, 1.07, 38.0], [-2.66, 1.58, 37.27], [-4.44, 3.64, 36.55], [-4.45, -3.55, 35.44], [-2.67, 1.59, 34.55], [-4.45, 3.65, 33.6], [-5.34, 1.08, 32.65], [-2.67, 1.56, 31.74], [-4.4, 3.62, 30.79], [-5.35, 1.04, 29.98], [-2.75, 1.54, 28.86], [-4.14, 3.66, 27.75], [-5.34, 1.03, 27.37], [-0.88, -0.47, 38.0], [-7.12, 3.13, 37.27], [-7.11, -4.07, 36.55], [-1.78, 4.16, 35.44], [-7.12, 3.13, 34.55], [-7.12, -4.07, 33.6], [-0.89, -0.47, 32.65], [-7.13, 3.11, 31.73], [-7.14, -4.11, 30.84], [-0.97, -0.49, 29.86], [-7.11, 3.03, 28.86], [-7.14, -4.12, 28.03], [-1.37, -0.15, 27.07], [-1.77, 4.16, 38.0], [-6.22, -1.5, 37.27], [-8.01, 0.56, 36.55], [-0.89, -0.47, 35.44], [-6.23, -1.5, 34.55], [-8.01, 0.56, 33.6], [-1.78, 4.16, 32.65], [-6.25, -1.54, 31.73], [-8.06, 0.57, 30.78], [-1.73, 4.17, 29.86], [-6.21, -1.5, 28.86], [-8.22, 0.74, 27.77], [-1.22, 4.35, 27.07]], "largest_force_eV_per_A": 0.067}, "run_times": ["structure search with the learned potential PET-MAD and D3 (199 atoms): 503 s on 16 vCPUs (Intel Xeon).", "r²SCAN+rVV10 potentials and edges of a bulk crystal in our DFT code (3 atoms): 7 s on 16 vCPUs (Intel Xeon).", "HSE06 band edges of a bulk crystal in our DFT code (3 atoms): 8 s on 16 vCPUs (Intel Xeon).", "r²SCAN+rVV10 relaxation of a slab in our DFT code, 3 runs (52 to 199 atoms): 46 to 1,964 s each on 16 vCPUs (AMD EPYC, Intel Xeon).", "r²SCAN+rVV10 single point of a slab in our DFT code (199 atoms): 266 s on 60 vCPUs (AMD EPYC).", "r²SCAN+rVV10 single point of a slab in our DFT code, 2 runs (52 to 147 atoms): 31 to 313 s each on 16 vCPUs (AMD EPYC)."]}